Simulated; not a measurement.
{"formula": "Sc2NbC2", "space_group": "R-3m", "property": "Bader charges", "method": {"name": "r²SCAN, with Bader's analysis of the density", "program": "our DFT code", "known_error": "In our tests on over 100 crystals, our DFT code's and VASP's mean charges of an element differed by 0.01 e in the median, and by about 0.3 e at most, in perchlorates, where our DFT code's match a calculation with all the electrons."}, "notes": ["A Bader charge is not an oxidation state: in a salt it's usually smaller, and in an alloy it also counts how the atoms share the space.", "Our own script averages the atoms' charges, and gives any maximum of the density on a bond between two like atoms of a non-metal or metalloid to those atoms.", "Electrons between the atoms, as in an electride, count as an atom's unless the density has a maximum there."], "caution": "The crystal's structure or ground state is in some doubt; see the notes after the results.", "structure": {"cell": {"a": 3.231, "c": 24.425}, "sites": [["Sc", "6c", 0, 0, 0.2298], ["Nb", "3a", 0, 0, 0], ["C", "6c", 0, 0, 0.3862]], "relaxed_in": "r²SCAN", "starting_structure": "a guess, made by putting other elements into another crystal's structure, and relaxing or resizing it with learned potentials"}, "values": {"mean_charges_e": {"Sc": 1.18, "Nb": 1.86, "C": -2.05}, "mean_basin_volumes_Å3": {"Sc": 15.7, "Nb": 11.3, "C": 14.7}, "electrons_outside_the_atoms_per_formula_unit": 0.13}, "ground_state": {"method": "r²SCAN", "program": "our DFT code", "energy_above_hull_meV_per_atom": 23, "magnetic_order": "antiferromagnetic"}, "notes_on_the_results": {"notes": ["The density has maxima away from the nuclei, whose 0.13 electrons per formula unit belong to no atom.", "The basins leave out 2% of the cell, where the density is under 0.001 electrons per bohr³ or belongs to no atom.", "The remaining notes are on the crystal's structure and ground state.", "The crystal lies 23 meV per atom above another structure of this formula, one from our own calculations in space group P-3m1.", "Only some starts reach its moments, and DFT often gives such a metal moments that the real one lacks, so this one's may not be real."]}, "run_times": {"this_property": ["Our DFT code, r²SCAN single point with Bader charges (5 atoms, 1,250 k-points, spin-polarised): 93 s on 4 vCPUs (AMD EPYC)."]}}